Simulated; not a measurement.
{"formula": "Sr5Ir3O12", "space_group": "P-62m", "property": "orbital make-up of the electronic states", "method": {"name": "r²SCAN, with Löwdin's projections of the states", "program": "our DFT code", "known_error": "In our tests on 61 crystals, our DFT code and VASP agreed within 0.05 eV on a centre and 1 point on a share nine times in ten, but another choice of orbitals often changes a share by 10 to 60% of itself, and typically moves a centre by 0.1 eV, or by 0.3 for an early metal's d and 0.7 for a metal's p."}, "notes": ["Our DFT code projects the states on free atoms' orbitals, made orthogonal by Löwdin's method, and our own script averages over energy, so counts and shares are approximate.", "A shell's centre is the mean energy of the middle 80% of its filled states, over all its element's atoms, and its marks are the means around their 10% and 90% points. Its count includes its share of the bonds, so a formally empty shell has one too.", "What a shell has below the lowest energy that is counted, as in the 2s bands of N, O and F, is left out, so its count can be short.", "Energies are from the Fermi level, and states are counted down to −12 eV. A shell may have gaps between its marks, so its centre is a mean and needn't be a level. Weight in a distant band can pull a mark far out, and the centre too.", "Densities of states are of both spins, and are converged to about 5%, except beside narrow peaks and in dips. Those at the Fermi level are averaged over about 0.1 eV, so beside a steep edge they take in its tail.", "The rest of the states lies in shells that aren't named, such as most elements' outer s, or in no orbital, as between the atoms. Most metals' empty p shells aren't projected on, so their neighbours' counts and shares take in part of that weight.", "The empty d shell of Sr is projected on for the shares, and not for the counts.", "The d shell of Sr is wide enough to take in part of the neighbours' states, so its weight at the Fermi level can be too high.", "These states are calculated without spin–orbit coupling, which would split Ir 5d.", "The remaining notes are on the crystal's structure and ground state.", "Without a U, r²SCAN can turn an insulating oxide or halide with moments into a metal.", "The magnetic orders were compared without spin–orbit coupling, which is strong on Ir, and can change which is lowest.", "r²SCAN can give a metal moments that are too large, or that the real one lacks, and can choose the wrong order."], "caution": "The crystal's structure or ground state is in some doubt; see the notes after the results.", "structure": {"cell": {"a": 9.874, "c": 3.279}, "sites": [["Sr", "2c", "1/3", "2/3", 0], ["Sr", "3f", 0.2805, 0, 0], ["Ir", "3g", 0.6647, 0, 0.5], ["O", "3f", 0.5409, 0, 0], ["O", "3f", 0.7905, 0, 0], ["O", "6k", 0.214, 0.4416, 0.5]], "relaxed_in": "r²SCAN", "starting_structure": "a guess, made by putting other elements into another crystal's structure, and relaxing or resizing it with learned potentials"}, "values": {"filled_shells": {"Ir 5d": {"electrons_per_atom": 6.5, "centre_eV": -4.19, "lower_mark_eV": -6.9, "upper_mark_eV": -0.8}, "O 2p": {"electrons_per_atom": 5.0, "centre_eV": -3.87, "lower_mark_eV": -6.5, "upper_mark_eV": -1.8}}, "states_at_the_fermi_level_per_eV_per_atom": 0.19, "mean_states_per_eV_per_atom_in_ranges_from_the_fermi_level": {"−1.5 to 0 eV": 0.37, "−0.3 to 0 eV": 0.17, "0 to 0.3 eV": 0.33, "0 to 1.5 eV": 0.17}, "shares_at_the_fermi_level_percent": {"Ir 5d": 57, "O 2p": 38, "Sr 4d": 3, "the rest": 2}, "states_at_the_fermi_level_per_eV_per_atom_of_its_element": {"Sr 4d": 0.025, "Ir 5d": 0.72, "O 2p": 0.12}}, "ground_state": {"method": "r²SCAN", "program": "our DFT code", "energy_above_hull_meV_per_atom": 0, "magnetic_order": "ferrimagnetic", "kind_of_order_is_decided_in_this_method": false}, "notes_on_the_results": {"notes": ["Within 1.5 eV of the Fermi level the density of states, per eV and atom and averaged over about 0.1 eV, is highest (0.86) at −1.15 eV. It stays above half of that from −1.33 to −0.98 eV. Unaveraged, it is under 0.002, as in a gap or a very light band, from about +1.02 to +1.67 eV.", "The remaining notes are on the crystal's structure and ground state.", "The magnetic order is undecided, since the lowest states are too close to rank with confidence.", "Spin–orbit coupling takes the ground state's density of states at the Fermi level from 0.19 to 0.24 per eV per atom."]}, "run_times": {"this_property": ["Our DFT code, r²SCAN single point with density of states, 2 runs (20 atoms, 176 k-points, 1,280-point k-mesh for the density of states, spin-polarised): 2.3 to 3.2 min each on 16 vCPUs (AMD EPYC).", "Of these, the runs added for the analysis of the shells (methods run: r²SCAN) used 52 vCPU-minutes.", "Of these, the runs added for the analysis of the Fermi level (methods run: r²SCAN) used 37 vCPU-minutes.", "A calculation may also rest on runs that weren't added for it."]}}